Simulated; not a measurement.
{"reaction": "Rh(hfac)(CO)2 + (CH3)2NNH2 → Rh(CH3N(CH3)NH)(CO)2 + Hhfac", "what": "Protolysis in the gas: the CH3N(CH3)NH of (CH3)2NNH2 takes the place of hfac on Rh, and that leaves with its H.", "abbreviations": {"Hhfac": "hexafluoroacetylacetone (enol), C5H2O2F6", "hfac": "hexafluoroacetylacetonate, C5HO2F6"}, "about": "One reaction of two uncharged molecules in the gas. The first is a precursor for atomic layer or chemical vapour deposition, a fragment of one or the product of its earlier exchanges, and the other a co-reactant, etchant, by-product or radical that it may meet. Such reactions run where doses overlap, and are only analogues of those on a surface. The reaction was listed by rule, so the same pair may react faster in another way, and its molecules may never have been made. Each is taken as a monomer, though some, such as BH3 and many of Al's, dimerise. Formulas show which atoms are joined, and no multiple bonds.", "method": {"program": "PySCF 2.15.1, in Gaussian basis sets with density fitting. Elements beyond Kr have scalar-relativistic core potentials, and lighter ones no relativity.", "search": "The learned potential OrbMol-v2 searched each molecule's shapes, conformers and spins. It sought the path from random guesses with the bonds half made, and by drawing the free molecules together, and followed each saddle down on both sides. Isomers of one complex are taken to interconvert freely.", "structures": "The lowest few forms of each molecule and the lowest path's saddles were relaxed in ωB97X-D3(BJ), in def2-TZVP with def2-SVP on C and H. So were that path's intermediates, and the reactants' complex and the deepest one where the potential binds them by over 34 kJ/mol, in one whole spin. That functional also gave the harmonic vibrations (by finite differences), the dipoles, the Mayer bond orders and the Hirshfeld charges, whose free atoms are spherical, spin-restricted Hartree–Fock ones.", "energies": "Single points on those structures in def2-TZVPD, with no counterpoise correction. ωB97M-V is the main method, and each molecule has the spin that is lowest in it. Open shells are unrestricted, and so is a singlet saddle, pair's complex or molecule with a partly filled d shell, where ωB97X-D3(BJ) finds that lower. Those states were tested for stability only in that functional, from which the others start. The d⁰ molecules of Cr, Ru and Os were tested too, unless a doubt says otherwise, but are taken as open shells only where all four functionals prefer that by 8 kJ/mol or more, since exact exchange favours it. Other singlet molecules are restricted and untested. r²SCAN has no exact exchange, and usually puts barriers too low. Spin–orbit coupling is left out, but for the levels of free O, OH and halogen atoms, which are from separate first-order PBE0 runs in our DFT code.", "thermal_terms": "Ideal gases at 1 bar, of rigid rotors with unscaled harmonic vibrations, each in one conformer. The entropy of modes under about 100 cm⁻¹ is damped by Grimme's formula. All the methods share these terms.", "rates": "Transition-state theory from the free reactants over each saddle, with Eckart's tunnelling. That is in series with their meeting, as hard spheres 5 Å across, and with the products' parting, by detailed balance with such a meeting (or for a single product, with its falling apart at kT/h). They're forward rates, in the limit of high pressure, with any complex in a steady state. An error of 10 kJ/mol changes one eightfold at 300 °C. The shared entropies' error can be tenfold too, and isn't in the spread."}, "known_errors": ["Against measurements on small molecules, ωB97M-V missed three of our five marks. Its reaction enthalpies are off by 7 kJ/mol on average (8%) in 27 cases with no transition metal, which passed, and by 20 (24%) in 14 with one, which missed. Its 16 rates of abstraction are off threefold on average, which passed. Its 12 other rates are off twentyfold, and their changes between like cases by 106%, which missed. The worst are its only two of transition metals: Ti(NMe2)4 with NH3 is ten million times too slow, for no known reason, and Fe(CO)4 with H2, which changes spin, 20,000 times too fast. Its 20 activation energies are off by 7 kJ/mol (42%), which missed. In that order CCSD(T), which lacks that Ti case, is off by 6%, 16%, elevenfold, eightfold and 21%. Four more cases have no calculated rate. Nearly all the rates are of silanes and germanes, and none is of Mo, W, Ru, Rh or Ir, nor of an exchange between centres, a silylation, an addition to an oxo or a transfer of O.", "In 47 random cases with a rate, most of them small, a separate search from other random starts gave one over ten times higher in 1 (2%), by 300,000 times, and over ten times lower in 2.", "DFT refines only the potential's lowest saddle for a stage, unless that fails. "], "molecules": {"Rh(hfac)(CO)2": {"spin": "singlet", "reacting_bonds": ["Rh–O 2.05 Å, order 0.37; summed over that group's 2 donor atoms, 0.74"], "charges_e": ["Rh +0.25"], "dipole_D": 1.22, "symmetry_number": 2}, "(CH3)2NNH2": {"spin": "singlet", "reacting_bonds": ["H–N 1.01 Å, order 0.99"], "dipole_D": 1.7, "symmetry_number": 1}, "Rh(CH3N(CH3)NH)(CO)2": {"spin": "singlet", "reacting_bonds": ["Rh–N 2.02 Å, order 0.68; summed over that group's 2 donor atoms, 1.08"], "charges_e": ["Rh +0.14"], "dipole_D": 4.3, "symmetry_number": 1}, "Hhfac": {"spin": "singlet", "reacting_bonds": ["H–O 0.99 Å, order 0.88"], "dipole_D": 0.63, "symmetry_number": 1}}, "reaction_enthalpy_at_298_K_kJ_mol": {"ωB97M-V": 73.8, "PW6B95-D3(BJ)": 68.2, "PBE0-D3(BJ)": 61.1, "r²SCAN-D4": 57.9, "range": "15.9 kJ/mol, 24% of their mean size", "signs": "agree"}, "of_which_zero_point_kJ_mol": 0.4, "reaction_entropy_at_298_K_J_mol_K": 16.5, "ωB97M-V_reaction_free_energy_at_1_bar_kJ_mol": {"100 °C": 67.5, "200 °C": 65.8, "300 °C": 64.0, "400 °C": 62.1}, "paths": [{"whole_spin": "singlet", "tries": 192, "path": "The lowest found. A lower one may exist.", "stages": [{"saddle_between": "the reactants' complex and an intermediate that of the reacting bonds has only the old H–N and the new Rh–N, by descents on the potential, whose saddle is like this one", "imaginary_mode_cm-1": "59i", "enthalpy_over_the_free_reactants_at_298_K_kJ_mol": {"ωB97M-V": 40.3, "PW6B95-D3(BJ)": 40.8, "PBE0-D3(BJ)": 42.7, "r²SCAN-D4": 35.4, "range": "7.3 kJ/mol, 18% of their mean size", "signs": "agree"}, "of_which_zero_point_kJ_mol": 4.2, "entropy_at_298_K_J_mol_K": -185.2, "parting": ["Rh–O 2.51 Å, order 0.14; summed over that group's 2 donor atoms, 0.21", "H–N 1.02 Å, order 0.92"], "forming": ["Rh–N 2.09 Å, order 0.32; summed over that group's 2 donor atoms, 0.59", "H–O 2.01 Å, order 0.03"], "charge_on_the_first_reactants_atoms_e": -0.41, "structure_Å": "Rh 0.00 0.00 0.00; C 0.00 0.16 -1.86; O 0.01 0.28 -2.99; C -0.33 -1.81 -0.15; O -0.54 -2.93 -0.20; O 2.22 -1.37 1.25; C 3.19 -1.37 0.50; C 3.73 -0.28 -0.25; H 4.63 -0.45 -0.84; C 3.13 0.97 -0.26; O 2.09 1.36 0.33; C 3.78 2.08 -1.13; F 2.92 2.46 -2.10; F 4.06 3.16 -0.38; F 4.92 1.70 -1.73; C 3.87 -2.76 0.30; F 4.01 -3.40 1.48; F 5.09 -2.69 -0.26; F 3.10 -3.53 -0.50; C 0.74 0.48 3.02; H 0.79 -0.55 3.39; H 0.51 1.17 3.85; H 1.70 0.71 2.55; N -0.31 0.54 2.00; C -1.64 0.24 2.55; H -1.88 0.92 3.38; H -1.64 -0.79 2.91; H -2.39 0.33 1.75; N -0.32 1.76 1.26; H -1.11 2.36 1.48; H 0.58 2.23 1.32"}, {"no_saddle_in_DFT": "The potential has one between an intermediate and the products' complex. DFT converged no saddle from it.", "electronic_energy_of_the_potentials_saddle_over_the_free_reactants_kJ_mol": {"ωB97M-V": 24.6, "PW6B95-D3(BJ)": 19.3, "PBE0-D3(BJ)": 9.9, "r²SCAN-D4": 10.4, "range": "14.7 kJ/mol, 92% of their mean size", "signs": "agree"}}], "lowest_complexes_found": [{"what": "the reactants' complex", "enthalpy_over_the_free_reactants_at_298_K_kJ_mol": {"ωB97M-V": -37.2, "PW6B95-D3(BJ)": -28.7, "PBE0-D3(BJ)": -29.4, "r²SCAN-D4": -35.6, "range": "8.5 kJ/mol, 26% of their mean size", "signs": "agree"}, "entropy_at_298_K_J_mol_K": -178.5, "parting": ["Rh–O 2.09 Å, order 0.31; summed over that group's 2 donor atoms, 0.40", "H–N 1.02 Å, order 0.98"], "forming": ["Rh–N 2.18 Å, order 0.35", "H–O 2.11 Å, order 0.00"], "charge_on_the_first_reactants_atoms_e": -0.22}, {"what": "an intermediate that of the reacting bonds has only the old H–N and the new Rh–N", "enthalpy_over_the_free_reactants_at_298_K_kJ_mol": {"ωB97M-V": 9.4, "PW6B95-D3(BJ)": 6.7, "PBE0-D3(BJ)": 0.9, "r²SCAN-D4": 2.1, "range": "8.5 kJ/mol, of values near zero", "signs": "too near zero to tell"}, "entropy_at_298_K_J_mol_K": -162.0, "parting": ["Rh–O 4.08 Å, order 0.00", "H–N 1.06 Å, order 0.86"], "forming": ["Rh–N 2.04 Å, order 0.45; summed over that group's 2 donor atoms, 0.85", "H–O 1.56 Å, order 0.21"], "charge_on_the_first_reactants_atoms_e": -0.43}]}], "rates": {"°C": [100, 200, 300, 400], "log10_rate_constant_cm3_per_molecule_and_s": {"ωB97M-V": [-21.8, -20.6, -19.7, -19.1], "PW6B95-D3(BJ)": [-21.9, -20.6, -19.8, -19.1], "PBE0-D3(BJ)": [-22.2, -20.8, -19.9, -19.3], "r²SCAN-D4": [-21.2, -20.0, -19.3, -18.7], "range": [1.0, 0.8, 0.6, 0.6]}, "ωB97M-V_log10_chance_per_collision": [-12.3, -11.1, -10.3, -9.7], "ωB97M-V_limited_at_300_°C_by": "a saddle", "ωB97M-V_tunnelling_factor_at_the_highest_saddle": [1.0, 1.0, 1.0, 1.0]}, "doubts": ["Some of these results are doubtful; see the notes after them."], "notes_on_the_results": {"doubts": ["DFT didn't confirm the potential's lowest saddle for a stage of the singlet path, so the one given is from its next, which was up to 39 kJ/mol higher.", "A stage of the singlet path has no saddle in DFT, and its rate takes that stage to be no bottleneck."]}, "run_times": ["search over shapes, conformers and spins, with the learned potential OrbMol-v2, 4 runs (12 to 19 atoms): 20 to 145 s each on 4 vCPUs (AMD EPYC, Intel Xeon).", "ωB97X-D3(BJ) relaxations and vibrations, and single points in four functionals, in PySCF (19 atoms): 2,607 s on 32 vCPUs (Intel Xeon).", "ωB97X-D3(BJ) relaxations and vibrations, and single points in four functionals, in PySCF (12 atoms): 291 s on 4 vCPUs (AMD EPYC).", "ωB97X-D3(BJ) relaxations and vibrations, and single points in four functionals, in PySCF (16 atoms): 1,192 s on 8 vCPUs (AMD EPYC).", "ωB97X-D3(BJ) relaxations and vibrations, and single points in four functionals, in PySCF (15 atoms): 933 s on 16 vCPUs (Intel Xeon).", "search for a reaction's path, with the learned potential OrbMol-v2, 3 runs (31 atoms): 1,434 to 1,588 s each on 16 vCPUs (AMD EPYC).", "ωB97X-D3(BJ) saddle search and vibrations, and single points in four functionals, in PySCF, 2 runs (31 atoms): 19,306 to 50,403 s each on 32 vCPUs (Intel Xeon).", "ωB97X-D3(BJ) relaxation of a complex, its vibrations, and single points in four functionals, in PySCF, 2 runs (31 atoms): 12,540 to 13,558 s each on 32 vCPUs (AMD EPYC, Intel Xeon)."]}